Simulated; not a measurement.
{"film": "amorphous Ga–Zn oxide (Ga:Zn = 1:2)", "defect": "an added N₂ molecule", "series": "N₂ molecules in amorphous Ga–Zn oxide (Ga:Zn = 1:2), from site to site", "method": "Plane-wave PAW DFT in our DFT code, at the one k-point (¼, ¼, ¼) and at the film's own fixed lattice. r²SCAN found the structures, with the middle of a smooth cutoff at 330 eV in the searches and then at 540 eV. HSE06, DD-PBE0 and HISS are single points at those structures, at 510 eV. DD-PBE0 has 1/ε∞ = 0.302 of exact exchange, by the film's calculated ε∞, and HISS is a double range-separated hybrid. An even number of electrons was relaxed without spin, and then tested for a lower magnetic state in r²SCAN, but not in the hybrids. \"HSE06, relaxed\" is no single point, but has each structure converged again in HSE06. At each charge DFT relaxed starting structures about the site. Where a first round of those gave a form of the wanted sort, with an even number of electrons, a learned potential proposed more. The lowest form of that sort was taken, which needn't be the lowest in the cell. Where hops were searched, it then settled, step by step, into any lower minimum that it reaches with its charge kept, either over less than 0.2 eV or, if that minimum is no hop away, by a way no higher than its lowest hop. The film wasn't annealed about it. Only whole, neutral N₂ was searched. The first starts lay within about 3.5 Å of the chosen O, and were followed wherever they relaxed to. No dispersion correction was added, which would lower a molecule's energy in the film. Its turning and rattling are treated as harmonic vibrations, which is crude in a wide void. A hop moves the defect by over 1.5 Å, or changes which anions are bonded to each other. It keeps its charge all the way, and in r²SCAN has a barrier back of at least 0.15 eV. Ways on which the charge leaves for a band weren't aimed at, and don't count. A hop may only cross the void that it's in, and leaving that can take several times as much, so the lowest doesn't show how mobile it is. It starts beside its cell's widest void, so the barriers to leaving that are probably higher than those between narrower places. A hop's barrier is r²SCAN's highest saddle over the start, with no zero-point energy or correction for images. Where it has several, those within 0.1 eV of that one were tested too, and some lower ones, as where its prefactor is large. Its rate adds the waiting time over any of them that lengthens the wait by a quarter or more in some method. An untested one may still be the slowest. A rate is along that one way, and counts no time in any minimum but the start. A hop's end may fall further. A single hop may be undone, so these aren't the activation energies of diffusion. Climbing-image nudged elastic bands (NEBs) ran towards the likeliest neighbouring minima. A saddle was sought at each hump, and any that converged was relaxed down both sides, until saddles, or NEBs with no hump, joined the two ends, or a few rounds had run. The lowest hops found are given, with each sort of end in turn. Rates are from harmonic transition-state theory with quantum modes and no thermal expansion, times Skodje and Truhlar's tunnelling factor for a parabolic barrier. A prefactor is one saddle's rate divided by exp(−barrier/kT), so it includes the zero-point energy, which the barrier leaves out. Every method's rate has r²SCAN's prefactor, in which any other mode within 15 cm⁻¹ of zero counts as 15. The modes are the whole cell's, at the lower cutoff. Structures and charges are r²SCAN's. A way that was still unjoined after a few rounds of NEBs was dropped, unless those put it under every joined hop, in which case more were run. In, Ga and Zn count as bonded to O, F or N within 2.65, 2.35 and 2.5 Å, and to Cl within 0.35 more. Two anions are bonded within 2.1 Å, or 2.3 with Cl. A metal's count of O leaves out an added O₂. Its bond to O is broken or made if it passes that length by 0.15 Å on both sides.", "film's_making": "The film is modelled by 7 cubic, periodic and stoichiometric cells of 156 atoms, with no surface and no hydrogen of their own. A learned potential cooled each from a melt, at 30 K/ps from 1,900 to 700 K, at no pressure. Most compositions were cooled more slowly, but those like this one then tend to crystallise. 1 more of this film's cells was dropped for beginning to crystallise. r²SCAN relaxed the cells to zero pressure, though a cube keeps a shear stress of about 1 GPa, and aged them: it put a vacancy (neutral, and +2) or a proton at each O, or a hydride beside each metal atom, relaxed, undid that and relaxed again, and kept any form that was over 0.04 eV lower with no O–O or metal–metal bond. A wider search can still find lower ones. A sputtered or ALD film isn't made so, and its structure may differ.", "known_errors": "At 14 sites of seven such defects in two compositions, r²SCAN's search was repeated with about twice the starts and paths. Two, of F and Cl in an O's place, found lower starts and hadn't ended. Of the others' 14 lowest barriers, eight stayed within 0.05 eV, and six fell, by 3 to 23%, so a lower hop is often missed. Converged again in cells four times as large, in r²SCAN at the lower cutoff, 13 barriers moved by 0.06 eV (root mean square; 4% of their mean), and one of them by about 20%. Another, which moves 26 atoms, didn't converge there. At the same structures, 94 r²SCAN barriers, none of them O₂'s, differed in VASP by 0.05 eV (root mean square; 4% of their mean), and the oxide ion's by 9%. Against the RPA at the same structures, 131 barriers of F, Cl, N₂ and the oxide ion differed by 8% in r²SCAN, 4% in HSE06, 5% in DD-PBE0 and 14% in HISS (root mean squares, over their mean of 1.3 eV). These defects' prefactors weren't tested, and nor was the harmonic approximation.", "lab_check": "We know of no measured barrier or rate that is surely this defect's, so these values are unchecked.", "cell": {"atoms": "Ga24 Zn48 O84", "side_Å": 12.45, "film's_density_g/cm³": 5.14}, "site": "cell 2, site 140, an O that was chosen beside its cell's widest void", "charges": [{"charge": "0", "start": {"it_is": "an N₂ molecule", "bonds": ["N–N at 1.094 Å"], "its_anions": [{"atom": "N", "its_metals_(and_how_many_O_each_has)": "none", "Bader_charge_e": -0.04}, {"atom": "N", "its_metals_(and_how_many_O_each_has)": "Zn at 2.47 Å (4 O)", "Bader_charge_e": -0.05}]}, "search": "12 relaxations at neighbouring places, 17 NEBs and 11 saddles, some of which may be the same", "hops": [{"hop": "N₂ moves to another place", "its_move_Å": 1.6, "saddles_on_the_way": 1, "film's_change": {"furthest_move": "N by 1.91 Å", "move_over_0.5_Å": "2 N, 2 Ga, 2 Zn and 6 O", "bonds_broken": "2 Ga–O and 2 Zn–O", "bonds_made": "2 Ga–O and 3 Zn–O"}, "saddle": {"its_unstable_mode_moves_most": "Ga", "bonds": ["N–N at 1.093 Å"], "its_anions": [{"atom": "N", "its_metals_(and_how_many_O_each_has)": "none", "Bader_charge_e": -0.02}, {"atom": "N", "its_metals_(and_how_many_O_each_has)": "Zn at 2.36 Å (4 O)", "Bader_charge_e": -0.07}], "moving_O's_metals": "Ga at 1.80 Å (4 O), Zn at 1.92 Å (4 O), Zn at 1.95 Å (4 O)", "atoms_within_3.5_Å_of_the_moving_O_xyz": "O 0.00 0.00 0.00; Ga -1.17 1.36 -0.16; Zn 0.43 -1.72 0.74; Zn 1.18 -0.10 -1.55; O 1.39 -2.09 -0.97; O -0.81 2.21 -1.75; O -2.84 0.66 -0.57; O -1.34 2.30 1.45; Zn -2.61 -1.16 -1.42; O 1.49 -1.53 2.42; O 2.97 0.53 -1.49; Zn 1.79 0.34 2.88", "imaginary_wavenumber_cm⁻¹": 95}, "end": {"it_is": "an N₂ molecule", "bonds": ["N–N at 1.092 Å"], "its_anions": [{"atom": "N", "its_metals_(and_how_many_O_each_has)": "Zn at 2.33 Å (4 O)", "Bader_charge_e": -0.05}, {"atom": "N", "its_metals_(and_how_many_O_each_has)": "none", "Bader_charge_e": -0.02}]}, "end_over_the_start_eV": {"r²SCAN": 0.6, "HSE06": 0.72, "DD-PBE0": 0.78, "HISS": 0.96, "HSE06, relaxed": 0.72}, "barrier_eV": {"r²SCAN": 1.13, "HSE06": 1.28, "DD-PBE0": 1.37, "HISS": 1.58, "HSE06, relaxed": 1.28}, "barrier's_range_across_methods": {"eV": 0.45, "percent_of_their_mean": 34}, "zero-point_change_eV": -0.11, "rates": {"100 °C": {"prefactor_THz": 190.0, "log10_of_the_rate_per_second": {"r²SCAN": -0.9, "HSE06": -3.0, "DD-PBE0": -4.2, "HISS": -7.1, "HSE06, relaxed": -3.0}, "range_in_decades": 6.1}, "250 °C": {"prefactor_THz": 120.0, "log10_of_the_rate_per_second": {"r²SCAN": 3.2, "HSE06": 1.8, "DD-PBE0": 0.9, "HISS": -1.1, "HSE06, relaxed": 1.8}, "range_in_decades": 4.4}, "400 °C": {"prefactor_THz": 97.0, "log10_of_the_rate_per_second": {"r²SCAN": 5.6, "HSE06": 4.4, "DD-PBE0": 3.7, "HISS": 2.2, "HSE06, relaxed": 4.4}, "range_in_decades": 3.4}}, "notes": ["Much of the cell rearranges on the way, so its barrier and prefactor may depend strongly on the cell's size."]}]}], "note_on_the_runs": "A run of rough relaxations has up to four, with the time of all and the steps of the longest.", "run_times": ["rough r²SCAN relaxations of a search, in our DFT code, 3 runs (158 atoms): 642 to 925 s each on 4 vCPUs (Intel Xeon).", "rough r²SCAN bands, with their saddles and descents, in our DFT code, 17 runs (158 atoms): 203 to 9,621 s each on 4 vCPUs (AMD EPYC, AMD EPYC 9755, Intel Xeon).", "r²SCAN saddle search and single point, in our DFT code (158 atoms): 384 s on 8 vCPUs (AMD EPYC 9755).", "single points in HSE06, DD-PBE0, HISS, with the search for lower states, in our DFT code, 2 runs (158 atoms): 35 to 36 s each on one H100.", "HSE06 saddle search and single point, in our DFT code (158 atoms): 32 s on one H100.", "r²SCAN relaxation and single point, in our DFT code (158 atoms): 328 s on 8 vCPUs (Intel Xeon 6975P-C).", "HSE06 relaxation and single point, in our DFT code (158 atoms): 20 s on one H100.", "the whole cell's rough r²SCAN force constants, by finite differences, in our DFT code, 2 runs (158 atoms): 166 to 177 s each on one H100."]}